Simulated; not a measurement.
{"material": "R-3m CaCN₂(11-20) on P-3m1 SnSe₂(0001)", "family": "junctions of semiconductors and insulators", "design": {"substrate": "SnSe2", "film": "CaCN2", "fit": 1}, "method": "One abrupt interface between two stoichiometric slabs in vacuum, at 0 K, with the film strained to the substrate. Indices are on the axes of each space group's standard setting. Each crystal was relaxed beforehand in r²SCAN+rVV10 in VASP. The learned potential PET-MAD ranked its faces and endings, and with D3 chose the arrangement, and but for magnetic metals and some other magnets set the film's thinning and inner displacements and each slab's far face, which DFT holds as they are. r²SCAN+rVV10 in our DFT code (PAW, 480 eV, dipole correction) relaxed up to 6 Å on each side of the interface, and the same atoms of each slab alone, for up to three pairs of endings. The values are those of the pair with the highest work of separation less the cost of its two cuts, which is the potential's less what the bare slabs gain in DFT. Band edges are those of the unstrained bulk crystals in HSE06, plus any spin–orbit shift from r²SCAN in VASP, lined up by the atoms' potentials in each slab's middle, and followed to the interface along any field there.", "check_against_measurements": {"summary": "The valence offsets were compared with published measurements on 103 pairs, whatever face was measured, and the conduction offsets on 40, many of them derived from measured gaps. They were 0.91 and 0.93 eV off (root mean square). Half of the valence offsets were within 0.38 eV, but 19 missed by over 1 eV, and the worst by 3.9 eV. Sorted afterwards, those with a face that is said to be made neutral by a partly filled plane, or with a warning of a field, did no better than predicting no change, and those with a gap of over 6 eV were about 1.2 eV off. The work and the dipole are unchecked. About a fifth of the library was added after this comparison: most of its magnets, ordered alloys and semimetals, every crystal of over 24 atoms, and those with Pr, Nd or a noble gas.", "properties": {"valence offset": {"bar": "missed, with a mean error in a change of 0.92 eV, against a bar of 0.35 and 1.76 for predicting no change", "least_change_taken_as_resolved": "0.95 eV"}, "conduction offset": {"bar": "missed, with a mean error in a change of 0.70 eV, against a bar of 0.35 and 1.42 for predicting no change", "least_change_taken_as_resolved": "0.95 eV"}}}, "known_limit": "Our DFT code often warns that a k-mesh, which is shifted off Γ, lacks the crystal's symmetry. For 107 bulk crystals with that warning, the HSE06 gaps were within 0.1 eV of VASP's. Its effect on the slabs is untested.", "warnings": ["Nothing tests how far the two crystals would react in time, or whether this interface could be grown. Other faces, endings or oxygen contents can give very different values."], "substrate": {"formula": "SnSe2", "space_group": "P-3m1", "lattice_lengths_A": [3.835, 3.835, 6.22], "face": "(0001)", "cells_in_the_ending": 1, "outer_planes_before_relaxing": "Se, Sn at 1.6 Å", "on_the_relaxed_bare_face": "each element's outermost atom lies at a depth of 0.0 Å for Se and 1.6 Å for Sn", "hse06_gap_eV": 1.27, "r2scan_rvv10_gap_without_spin_orbit_coupling_eV": 0.89, "spin_orbit_coupling_included": true, "bare_ionisation_energy_eV": 6.45, "bare_electron_affinity_eV": 5.18}, "film": {"formula": "CaCN2", "space_group": "R-3m", "lattice_lengths_A": [3.667, 3.667, 14.834], "face": "(11-20)", "cells_in_the_ending": 1, "outer_planes_before_relaxing": "CaCN₂, CaCN₂ at 1.8 Å", "on_the_relaxed_bare_face": "each element's outermost atom lies at a depth of 0.0 Å for C, 0.0 Å for N and 0.1 Å for Ca", "note": "The lattice lengths are the unstrained crystal's, and the bare levels the strained film's.", "hse06_gap_eV": 4.85, "r2scan_rvv10_gap_without_spin_orbit_coupling_eV": 3.92, "spin_orbit_coupling_included": false, "bare_ionisation_energy_eV": 5.19, "bare_electron_affinity_eV": 0.33}, "fit": "3 cells of CaCN₂(11-20) on 8 of SnSe₂(0001), with [1-100] along [1-100], in 101.9 Å² and 216 atoms; the film is strained by +4.6% and +3.4% in the plane and −3.4% along its normal", "values": {"valence_offset_eV": 0.39, "conduction_offset_eV": 3.98, "work_of_separation_J_per_m2": 0.37, "shortest_distance_across_A": 2.99, "interface_dipole_eV": -0.88, "alignment": "staggered (type II), with the lower conduction edge in SnSe₂ and the higher valence edge in CaCN₂"}, "standard_errors": {}, "definitions": {"valence_offset_eV": "The film's valence edge less the substrate's.", "conduction_offset_eV": "The film's conduction edge less the substrate's.", "work_of_separation_J_per_m2": "The energy to part the interface into two relaxed slabs, with the film still strained.", "shortest_distance_across_A": "The shortest distance between an atom of the substrate and one of the film.", "interface_dipole_eV": "How far joining raises the film's levels against the substrate's, from where a common vacuum level puts them."}, "search": ["the learned potential PET-MAD, with D3's dispersion, relaxed 32 placings, and has a work of separation of 0.41 J/m² for this one", "SnSe₂ ends, before relaxing and in one cell of its face, in Se, Sn at 1.6 Å", "CaCN₂ ends, before relaxing and in one cell of its face, in CaCN₂, CaCN₂ at 1.8 Å"], "other_endings": [], "bonding": "shortest distance across 2.99 Å (Ca–Se, the film's atom first); contacts within 1.17 times their covalent radii and 0.7 Å of both atoms' shortest: Ca–Se 2.9 per nm² at 2.99–3.15 Å", "structure": {"cell_A": [[0.0, 6.642, 0.0], [-15.338, 0.0, 0.0], [0.0, 0.0, 53.76]], "symbols": "Se Sn Se Se Sn Se Se Sn Se Se Sn Se Se Sn Se Se Sn Se Se Sn Se Se Sn Se Se Sn Se Se Sn Se Se Sn Se Se Sn Se Se Sn Se Se Sn Se Se Sn Se Se Sn Se Se Sn Se Se Sn Se Se Sn Se Se Sn Se Se Sn Se Se Sn Se Se Sn Se Se Sn Se Se Sn Se Se Sn Se Se Sn Se Se Sn Se Se Sn Se Se Sn Se Se Sn Se Se Sn Se Ca C N N Ca C N N Ca C N N Ca C N N Ca C N N Ca C N N Ca C N N Ca C N N Ca C N N Ca C N N Ca C N N Ca C N N Ca C N N Ca C N N Ca C N N Ca C N N Ca C N N Ca C N N Ca C N N Ca C N N Ca C N N Ca C N N Ca C N N Ca C N N Ca C N N Ca C N N Ca C N N Ca C N N Ca C N N Ca C N N", "substrate_atoms": 96, "positions_from_the_learned_potential_A": [[-9.58, 1.11, 6.65], [-11.5, 0.0, 8.22], [-11.5, 2.22, 9.79], [-9.59, 1.11, 12.82], [-11.5, 0.0, 14.4], [-11.5, 2.21, 15.97], [-9.59, 1.11, 19.04], [-11.5, 0.0, 20.62], [-11.5, 2.21, 22.19], [-9.59, 1.1, 25.25], [-11.53, 6.6, 26.75], [-11.53, 2.2, 28.33], [-11.5, 4.43, 6.65], [-13.41, 3.32, 8.22], [-13.42, 5.54, 9.79], [-11.5, 4.43, 12.82], [-13.42, 3.32, 14.4], [-13.42, 5.53, 15.97], [-11.5, 4.43, 19.04], [-13.42, 3.32, 20.62], [-13.42, 5.53, 22.19], [-11.53, 4.4, 25.21], [-13.45, 3.34, 26.79], [-13.44, 5.56, 28.36], [-5.74, 1.11, 6.65], [-7.66, 0.0, 8.22], [-7.66, 2.22, 9.79], [-5.75, 1.11, 12.82], [-7.67, 0.0, 14.4], [-7.67, 2.21, 15.97], [-5.75, 1.11, 19.04], [-7.67, 0.0, 20.62], [-7.67, 2.21, 22.19], [-5.81, 1.07, 25.23], [-7.71, 6.62, 26.83], [-7.69, 2.23, 28.4], [-7.66, 4.43, 6.65], [-9.58, 3.32, 8.22], [-9.58, 5.54, 9.79], [-7.67, 4.43, 12.82], [-9.59, 3.32, 14.4], [-9.59, 5.53, 15.97], [-7.67, 4.43, 19.04], [-9.59, 3.32, 20.62], [-9.59, 5.53, 22.19], [-7.66, 4.44, 25.21], [-9.56, 3.33, 26.76], [-9.63, 5.5, 28.37], [-1.91, 1.11, 6.65], [-3.83, 0.0, 8.22], [-3.83, 2.22, 9.79], [-1.92, 1.11, 12.82], [-3.83, 0.0, 14.4], [-3.83, 2.21, 15.97], [-1.92, 1.11, 19.04], [-3.83, 0.0, 20.62], [-3.83, 2.21, 22.19], [-1.9, 1.1, 25.19], [-3.83, 0.02, 26.74], [-3.86, 2.21, 28.31], [-3.83, 4.43, 6.65], [-5.74, 3.32, 8.22], [-5.75, 5.54, 9.79], [-3.83, 4.43, 12.82], [-5.75, 3.32, 14.4], [-5.75, 5.53, 15.97], [-3.83, 4.43, 19.04], [-5.75, 3.32, 20.62], [-5.75, 5.53, 22.19], [-3.84, 4.44, 25.22], [-5.77, 3.3, 26.76], [-5.76, 5.52, 28.37], [-13.41, 1.11, 6.65], [-15.33, 0.0, 8.22], [-15.33, 2.22, 9.79], [-13.42, 1.11, 12.82], [0.0, 0.0, 14.4], [0.0, 2.21, 15.97], [-13.42, 1.11, 19.04], [0.0, 0.0, 20.62], [0.0, 2.21, 22.19], [-13.43, 1.13, 25.22], [-15.33, 0.02, 26.78], [-0.03, 2.21, 28.4], [-15.33, 4.43, 6.65], [-1.91, 3.32, 8.22], [-1.91, 5.54, 9.79], [0.0, 4.43, 12.82], [-1.92, 3.32, 14.4], [-1.92, 5.53, 15.97], [0.0, 4.43, 19.04], [-1.92, 3.32, 20.62], [-1.92, 5.53, 22.19], [-0.03, 4.42, 25.24], [-1.94, 3.28, 26.77], [-1.96, 5.56, 28.36], [-6.47, 1.12, 47.02], [-3.91, 5.55, 47.11], [-5.11, 5.83, 47.09], [-2.71, 5.27, 47.1], [-6.47, 4.44, 45.54], [-3.92, 2.23, 45.42], [-5.14, 2.29, 45.42], [-2.69, 2.17, 45.43], [-6.47, 1.12, 43.6], [-3.92, 5.55, 43.65], [-5.15, 5.58, 43.65], [-2.69, 5.52, 43.65], [-6.48, 4.44, 41.87], [-3.92, 2.23, 41.87], [-5.15, 2.29, 41.87], [-2.69, 2.17, 41.87], [-6.48, 1.12, 40.09], [-3.92, 5.55, 40.1], [-5.15, 5.61, 40.1], [-2.69, 5.49, 40.1], [-6.48, 4.44, 38.32], [-3.92, 2.23, 38.32], [-5.15, 2.29, 38.32], [-2.69, 2.17, 38.33], [-6.48, 1.12, 36.55], [-3.92, 5.55, 36.55], [-5.15, 5.61, 36.55], [-2.69, 5.49, 36.55], [-6.47, 4.44, 34.76], [-3.92, 2.23, 34.8], [-5.15, 2.26, 34.81], [-2.69, 2.2, 34.81], [-6.48, 1.12, 32.9], [-3.92, 5.55, 32.97], [-5.15, 5.6, 32.97], [-2.69, 5.51, 32.97], [-1.36, 0.02, 31.28], [-3.92, 2.23, 31.44], [-5.12, 2.5, 31.43], [-2.72, 1.96, 31.43], [-11.58, 5.55, 47.02], [-9.02, 3.33, 47.11], [-10.22, 3.61, 47.09], [-7.82, 3.05, 47.1], [-11.59, 2.23, 45.54], [-9.03, 0.02, 45.42], [-10.26, 0.07, 45.42], [-7.8, 6.6, 45.43], [-11.58, 5.55, 43.6], [-9.03, 3.34, 43.65], [-10.26, 3.37, 43.65], [-7.8, 3.31, 43.65], [-11.59, 2.23, 41.87], [-9.03, 0.02, 41.87], [-10.26, 0.08, 41.87], [-7.81, 6.59, 41.87], [-11.59, 5.55, 40.09], [-9.03, 3.34, 40.1], [-10.26, 3.4, 40.1], [-7.81, 3.27, 40.1], [-11.59, 2.23, 38.32], [-9.03, 0.02, 38.32], [-10.26, 0.08, 38.32], [-7.81, 6.59, 38.33], [-11.59, 5.55, 36.55], [-9.03, 3.34, 36.55], [-10.26, 3.4, 36.55], [-7.81, 3.27, 36.55], [-11.59, 2.23, 34.78], [-9.03, 0.02, 34.8], [-10.27, 0.05, 34.81], [-7.8, 6.63, 34.8], [-11.59, 5.55, 32.91], [-9.03, 3.35, 32.99], [-10.26, 3.39, 33.0], [-7.8, 3.3, 32.97], [-6.48, 4.44, 31.27], [-9.03, 0.03, 31.41], [-10.23, 0.29, 31.44], [-7.84, 6.39, 31.4], [-1.35, 3.33, 47.02], [-14.14, 1.12, 47.11], [-15.34, 1.4, 47.09], [-12.94, 0.84, 47.1], [-1.36, 0.01, 45.54], [-14.14, 4.44, 45.42], [-0.03, 4.5, 45.42], [-12.91, 4.39, 45.43], [-1.36, 3.33, 43.6], [-14.14, 1.12, 43.65], [-0.04, 1.16, 43.65], [-12.91, 1.09, 43.65], [-1.37, 0.01, 41.87], [-14.14, 4.44, 41.87], [-0.03, 4.51, 41.87], [-12.92, 4.38, 41.87], [-1.37, 3.33, 40.09], [-14.14, 1.12, 40.1], [-0.03, 1.19, 40.1], [-12.92, 1.06, 40.1], [-1.37, 0.01, 38.32], [-14.14, 4.44, 38.32], [-0.03, 4.51, 38.32], [-12.92, 4.38, 38.33], [-1.37, 3.33, 36.55], [-14.14, 1.12, 36.55], [-0.03, 1.19, 36.55], [-12.92, 1.06, 36.55], [-1.37, 0.01, 34.76], [-14.15, 4.45, 34.8], [-0.04, 4.48, 34.8], [-12.92, 4.41, 34.81], [-1.36, 3.34, 32.9], [-14.15, 1.12, 32.99], [-0.04, 1.17, 32.97], [-12.92, 1.07, 33.0], [-11.58, 2.23, 31.34], [-14.14, 4.43, 31.41], [-0.0, 4.71, 31.41], [-12.95, 4.16, 31.43]], "relaxed_positions_A": [[-9.58, 1.11, 6.65], [-11.5, 0.0, 8.22], [-11.5, 2.22, 9.79], [-9.59, 1.11, 12.82], [-11.5, 0.0, 14.4], [-11.5, 2.21, 15.97], [-9.59, 1.11, 19.04], [-11.5, 0.0, 20.62], [-11.5, 2.21, 22.19], [-9.6, 1.1, 25.29], [-11.54, 6.61, 26.82], [-11.53, 2.22, 28.37], [-11.5, 4.43, 6.65], [-13.41, 3.32, 8.22], [-13.42, 5.54, 9.79], [-11.5, 4.43, 12.82], [-13.42, 3.32, 14.4], [-13.42, 5.53, 15.97], [-11.5, 4.43, 19.04], [-13.42, 3.32, 20.62], [-13.42, 5.53, 22.19], [-11.54, 4.41, 25.25], [-13.47, 3.34, 26.85], [-13.46, 5.56, 28.43], [-5.74, 1.11, 6.65], [-7.66, 0.0, 8.22], [-7.66, 2.22, 9.79], [-5.75, 1.11, 12.82], [-7.67, 0.0, 14.4], [-7.67, 2.21, 15.97], [-5.75, 1.11, 19.04], [-7.67, 0.0, 20.62], [-7.67, 2.21, 22.19], [-5.81, 1.08, 25.27], [-7.71, 6.64, 26.89], [-7.71, 2.25, 28.45], [-7.66, 4.43, 6.65], [-9.58, 3.32, 8.22], [-9.58, 5.54, 9.79], [-7.67, 4.43, 12.82], [-9.59, 3.32, 14.4], [-9.59, 5.53, 15.97], [-7.67, 4.43, 19.04], [-9.59, 3.32, 20.62], [-9.59, 5.53, 22.19], [-7.66, 4.45, 25.25], [-9.57, 3.35, 26.81], [-9.63, 5.51, 28.42], [-1.91, 1.11, 6.65], [-3.83, 0.0, 8.22], [-3.83, 2.22, 9.79], [-1.92, 1.11, 12.82], [-3.83, 0.0, 14.4], [-3.83, 2.21, 15.97], [-1.92, 1.11, 19.04], [-3.83, 0.0, 20.62], [-3.83, 2.21, 22.19], [-1.9, 1.11, 25.24], [-3.84, 0.02, 26.78], [-3.88, 2.22, 28.38], [-3.83, 4.43, 6.65], [-5.74, 3.32, 8.22], [-5.75, 5.54, 9.79], [-3.83, 4.43, 12.82], [-5.75, 3.32, 14.4], [-5.75, 5.53, 15.97], [-3.83, 4.43, 19.04], [-5.75, 3.32, 20.62], [-5.75, 5.53, 22.19], [-3.84, 4.44, 25.25], [-5.77, 3.32, 26.82], [-5.76, 5.54, 28.42], [-13.41, 1.11, 6.65], [-15.33, 0.0, 8.22], [-15.33, 2.22, 9.79], [-13.42, 1.11, 12.82], [0.0, 0.0, 14.4], [0.0, 2.21, 15.97], [-13.42, 1.11, 19.04], [0.0, 0.0, 20.62], [0.0, 2.21, 22.19], [-13.43, 1.13, 25.26], [-15.34, 0.02, 26.84], [-0.04, 2.21, 28.46], [-15.33, 4.43, 6.65], [-1.91, 3.32, 8.22], [-1.91, 5.54, 9.79], [0.0, 4.43, 12.82], [-1.92, 3.32, 14.4], [-1.92, 5.53, 15.97], [0.0, 4.43, 19.04], [-1.92, 3.32, 20.62], [-1.92, 5.53, 22.19], [-0.04, 4.42, 25.29], [-1.96, 3.29, 26.84], [-1.98, 5.56, 28.41], [-6.46, 1.12, 46.96], [-3.9, 5.55, 47.05], [-5.1, 5.83, 47.03], [-2.71, 5.27, 47.04], [-6.47, 4.44, 45.48], [-3.91, 2.23, 45.35], [-5.14, 2.29, 45.36], [-2.68, 2.17, 45.37], [-6.47, 1.12, 43.54], [-3.91, 5.55, 43.59], [-5.15, 5.58, 43.59], [-2.68, 5.52, 43.59], [-6.47, 4.44, 41.81], [-3.91, 2.23, 41.81], [-5.14, 2.29, 41.81], [-2.69, 2.17, 41.81], [-6.47, 1.12, 40.03], [-3.91, 5.55, 40.03], [-5.14, 5.61, 40.03], [-2.69, 5.49, 40.04], [-6.47, 4.44, 38.26], [-3.91, 2.23, 38.26], [-5.14, 2.29, 38.26], [-2.69, 2.17, 38.26], [-6.47, 1.12, 36.49], [-3.91, 5.55, 36.49], [-5.14, 5.61, 36.49], [-2.69, 5.49, 36.49], [-6.46, 4.44, 34.74], [-3.92, 2.23, 34.74], [-5.15, 2.25, 34.74], [-2.68, 2.2, 34.74], [-6.48, 1.12, 32.88], [-3.92, 5.55, 32.93], [-5.15, 5.59, 32.93], [-2.68, 5.5, 32.93], [-1.36, 0.02, 31.28], [-3.92, 2.23, 31.43], [-5.11, 2.51, 31.41], [-2.72, 1.95, 31.42], [-11.57, 5.55, 46.96], [-9.02, 3.34, 47.05], [-10.22, 3.62, 47.03], [-7.82, 3.05, 47.04], [-11.58, 2.23, 45.48], [-9.02, 0.02, 45.35], [-10.25, 0.07, 45.36], [-7.8, 6.6, 45.37], [-11.58, 5.55, 43.54], [-9.03, 3.34, 43.59], [-10.26, 3.37, 43.59], [-7.79, 3.31, 43.59], [-11.59, 2.23, 41.81], [-9.03, 0.02, 41.81], [-10.25, 0.08, 41.81], [-7.8, 6.59, 41.81], [-11.59, 5.55, 40.03], [-9.03, 3.34, 40.03], [-10.25, 3.4, 40.03], [-7.8, 3.27, 40.04], [-11.59, 2.23, 38.26], [-9.03, 0.02, 38.26], [-10.25, 0.08, 38.26], [-7.8, 6.59, 38.26], [-11.59, 5.55, 36.49], [-9.03, 3.34, 36.49], [-10.25, 3.4, 36.49], [-7.8, 3.27, 36.49], [-11.58, 2.23, 34.76], [-9.03, 0.01, 34.74], [-10.26, 0.05, 34.75], [-7.79, 6.62, 34.74], [-11.58, 5.55, 32.89], [-9.02, 3.34, 32.96], [-10.25, 3.4, 32.97], [-7.79, 3.29, 32.94], [-6.48, 4.44, 31.28], [-9.03, 0.02, 31.39], [-10.23, 0.3, 31.4], [-7.83, 6.38, 31.37], [-1.35, 3.33, 46.96], [-14.13, 1.12, 47.05], [-15.33, 1.4, 47.03], [-12.93, 0.84, 47.04], [-1.36, 0.01, 45.48], [-14.14, 4.44, 45.35], [-0.03, 4.5, 45.36], [-12.91, 4.39, 45.37], [-1.35, 3.33, 43.54], [-14.14, 1.12, 43.59], [-0.03, 1.16, 43.59], [-12.91, 1.09, 43.59], [-1.36, 0.01, 41.81], [-14.14, 4.45, 41.81], [-0.03, 4.51, 41.81], [-12.91, 4.38, 41.81], [-1.36, 3.34, 40.03], [-14.14, 1.12, 40.03], [-0.03, 1.19, 40.03], [-12.91, 1.06, 40.04], [-1.36, 0.01, 38.26], [-14.14, 4.45, 38.26], [-0.03, 4.51, 38.26], [-12.91, 4.38, 38.26], [-1.36, 3.34, 36.49], [-14.14, 1.12, 36.49], [-0.03, 1.19, 36.49], [-12.91, 1.06, 36.49], [-1.37, 0.02, 34.74], [-14.14, 4.44, 34.74], [-0.04, 4.48, 34.74], [-12.91, 4.41, 34.75], [-1.35, 3.34, 32.88], [-14.15, 1.11, 32.96], [-0.04, 1.17, 32.94], [-12.92, 1.06, 32.97], [-11.58, 2.23, 31.36], [-14.14, 4.43, 31.38], [0.0, 4.72, 31.36], [-12.94, 4.15, 31.4]], "largest_force_eV_per_A": 0.035}, "notes_on_the_results": {"warnings": ["In the slab of CaCN₂, the elements' potentials have shifted from the bulk's by amounts that differ by 0.43 eV, and their mean places its edges."]}, "run_times": ["structure search with the learned potential PET-MAD and D3 (216 atoms): 805 s on 16 vCPUs (AMD EPYC).", "r²SCAN+rVV10 potentials and edges of a bulk crystal in our DFT code, 2 runs (3 to 4 atoms): 5 s each on 16 vCPUs (AMD EPYC, Intel Xeon).", "HSE06 band edges of a bulk crystal in our DFT code, 2 runs (3 to 4 atoms): 6 to 8 s each on 16 vCPUs (AMD EPYC, Intel Xeon).", "r²SCAN+rVV10 relaxation of a slab in our DFT code, 3 runs (96 to 216 atoms): 124 to 2,465 s each on 16 vCPUs (AMD EPYC).", "r²SCAN+rVV10 single point of a slab in our DFT code, 3 runs (96 to 216 atoms): 91 to 691 s each on 16 vCPUs (AMD EPYC)."]}